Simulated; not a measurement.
{"title": "Diffusion of Ar through TiSi₂, as an interstitial", "series": ["Ar in silicides, between the sites", "Light impurities in TiSi₂, between the sites"], "method": "Plane-wave PAW DFT in VASP 6.6.1, in a neutral periodic cell of the ideal crystal, of fixed size, with no spin–orbit coupling. The supercells have no spin, though PBEsol tested the guest's main structures for a moment. The learned potentials PET-OMat-S 1.0 and PET-MAD-S 1.6 proposed structures and shaped the optimiser's steps, and give none of the values. r²SCAN relaxed them with quicker settings: a coarse 2×2×2 k-mesh, a smearing of 0.2 eV, a cutoff of 400 eV, and softer PAW datasets, some with fewer semicore shells. Those also gave the guest's force constants, by central differences with the host held still. Its final energies are single points at 500 eV, with the recommended or harder datasets, on a 5×5×5 mesh in the coarse mesh's density (Harris's energy), extrapolated from a smearing of 0.1 eV to none. For those each structure was given any symmetry that it had within 0.1 Å, and stretched to those datasets' lattice, which was relaxed at 800 eV. r²SCAN+rVV10, PBEsol and RPBE gave single points at those structures on the coarse mesh, stretched to each one's own lattice (for r²SCAN+rVV10 only to first order, by the pressure), and take r²SCAN's correction for the mesh and its force constants. Each relaxed its own gases and elements.", "search": "Between them the potentials found 48 forms and tried 230 paths. r²SCAN's runs on those that could matter numbered 146 for single points, 8 for relaxations and 12 for searches for saddles. Each new saddle that converged was followed down to its ends. Twenty random cases were searched again, harder and from another seed but with the same potentials. They gave no path that was over 0.02 eV (1%) lower. The guest may push out a host atom that stays near, but the crystal has no other defect. In a real film, grain boundaries are often much faster than the lattice.", "definitions": "A migration barrier is the highest saddle of the lowest path found on which the guest can travel without end in those directions, over its lowest form. Directions are on the conventional cell's three axes. The diffusivity is a lone interstitial's, from harmonic transition-state theory for each hop found, summed over the crystal's network of them. It counts only the guest's own vibrations, and leaves out the host's, tunnelling, recrossing, expansion, melting and changes of phase. The theory fails where a barrier is under a few kT, and an error of 0.1 eV is 0.75 decades at 400 °C. The activation energy and D₀ are those of the tangent to ln D against 1/kT. The permeability is the interstitials' steady flux times a film's thickness, with 1 bar of each named gas on one side and no guest on the other. It assumes a dilute solution, surfaces in equilibrium with the gases, and that no compound of the guest forms, so under a reactive gas it's only a coefficient, to be scaled down to the guest's real activity. A relaxation volume is the defect's swelling of the crystal at a fixed shape: the rise in the cell's pressure times its volume, over the bulk modulus for an even scaling of the perfect crystal. A free crystal's can differ much where the crystal is anisotropic or its atoms shift under pressure, and a small one even in sign. The strain energy is roughly what the even swelling would release, and hasn't been taken off.", "known_errors": "We found no sound measurement for this sort of guest and host, so these values are unchecked. In tests, a still finer mesh moved barriers by up to 0.04 eV (3%) in eight cases, harder datasets at 600 eV by up to 0.01 eV (1%) in six, and a self-consistent density by as much in five. The fine mesh's own correction can be 0.2 eV (about 10%), so the path that the coarse one chose may not be quite the lowest. The cell's size wasn't tested. Relaxation volumes come from the coarse mesh, and were up to 12% off for five interstitials, and probably about 20% for copper's vacancy, though one doubtful test gave 50%. A hop that seemed to lie well under the highest had only one single point, which can miss its top.", "doubts": ["Some of these results are doubtful; see the notes after them."], "host": {"name": "TiSi₂", "structure": "the C54 phase", "space_group": "Fddd (70)", "r²SCAN lattice constants, Å": [4.783, 8.236, 8.526], "r²SCAN bulk modulus, under a uniform stretch with no relaxation, GPa": 151, "supercell": "96 sites, about 12 Å or more from their images", "formation energy, eV per atom": {"r²SCAN": -0.52, "r²SCAN+rVV10": -0.55, "PBEsol": -0.67, "RPBE": -0.52}, "r²SCAN mean Bader charges, e": {"Ti": 1.23, "Si": -0.62}}, "traps": "In r²SCAN, the Si vacancy binds this guest by 4.59 eV. In r²SCAN, the Ti vacancy binds this guest by 2.97 eV. That vacancy isn't a plain one: with the guest a host atom takes another element's site. With vacancies in equilibrium, r²SCAN has at most about 10^-16 of the guests as interstitials at 400 °C. So a measured diffusivity would be that much lower, unless the guest moves faster with vacancies, which wasn't calculated. Such traps lower the effective diffusivity, but not the steady permeation by interstitials.", "values": {"migration barrier within the (0 1 0) plane, eV": {"static": {"r²SCAN": 1.03, "r²SCAN+rVV10": 1.03, "PBEsol": 0.85, "RPBE": 0.88}, "with zero-point energies": {"r²SCAN": 1.03, "r²SCAN+rVV10": 1.03, "PBEsol": 0.85, "RPBE": 0.87}}, "agreement": "r²SCAN, r²SCAN+rVV10, PBEsol and RPBE put the lowest static barrier from 0.85 to 1.03 eV, a spread of 17% of r²SCAN's value.", "directions": "At its barrier, travel within the (0 1 0) plane is by separate channels or layers that run different ways, and one guest keeps to one of them. No way in all three dimensions was established.", "diffusivity in the fastest direction": {"direction, in r²SCAN at 400 °C": "along [0 0 1]", "log₁₀ D, with D in m²/s": {"100 °C": {"r²SCAN": -21.1, "r²SCAN+rVV10": -21.1, "PBEsol": -18.7, "RPBE": -19.0}, "400 °C": {"r²SCAN": -14.9, "r²SCAN+rVV10": -14.9, "PBEsol": -13.7, "RPBE": -13.9}, "800 °C": {"r²SCAN": -12.1, "r²SCAN+rVV10": -12.1, "PBEsol": -11.4, "RPBE": -11.5}}, "activation energy at 400 °C, eV": {"r²SCAN": 1.02, "r²SCAN+rVV10": 1.01, "PBEsol": 0.82, "RPBE": 0.85}, "log₁₀ D₀ at 400 °C, with D₀ in m²/s": {"r²SCAN": -7.3, "r²SCAN+rVV10": -7.3, "PBEsol": -7.5, "RPBE": -7.5}}, "log₁₀ of the permeability in the fastest direction, in atoms m⁻¹ s⁻¹": {"under Ar": {"100 °C": {"r²SCAN": -113.3, "r²SCAN+rVV10": -112.3, "PBEsol": -112.6, "RPBE": -115.3}, "400 °C": {"r²SCAN": -56.2, "r²SCAN+rVV10": -55.7, "PBEsol": -55.9, "RPBE": -57.4}, "800 °C": {"r²SCAN": -29.8, "r²SCAN+rVV10": -29.4, "PBEsol": -29.6, "RPBE": -30.6}}}}, "the lowest form, in r²SCAN": {"form": "The guest is on a site of Si, 0.26 Å from its centre. Site with no atom of its own within 0.7 Å: Si (2.4 Å from the guest). An atom of Si (3.1 Å from the guest) lies off the sites, or shares one. An atom of Si (3.1 Å from the guest) lies off the sites, or shares one.", "guest's nearest atoms' distances, Å": {"Ti": [2.67, 2.67, 2.68, 2.68, 3.11], "Si": [2.85, 2.85, 3.01, 3.01, 3.11, 3.11, 3.17, 3.17, 3.36, 3.36]}, "guest's Bader charge, e": -0.23, "guest's Bader volume, Å³": 15.8, "quanta of the guest's vibrations, meV": [21, 27, 28], "relaxation volume, Å³": 28.2, "strain energy of the fixed cell, eV": 0.28, "atoms around the guest (x y z from it, Å)": "Ti -1.21 1.03 2.14; Ti 1.21 1.03 -2.14; Ti -2.47 -1.04 0.00; Ti 2.47 -1.04 0.00; Si -1.48 -0.49 -2.38; Si 1.48 -0.49 2.38; Si -2.42 1.78 0.01; Si 2.42 1.78 -0.01; Ti 0.00 3.11 0.00; Si -0.95 -2.90 0.63; Si 0.95 -2.90 -0.63; Si -1.43 -1.54 2.38; Si 1.43 -1.54 -2.38; Si -1.17 2.32 -2.13; Si 1.17 2.32 2.13"}, "the highest saddle for travel within the (0 1 0) plane, in r²SCAN": {"on a hop in which": "an atom of Si moves 1.4 Å and an atom of Si moves 1.33 Å", "form": "The guest is on a site of Si, 0.64 Å from its centre. Sites with no atom of their own within 0.7 Å: Si (1.9 Å from the guest), Si (3.8 Å from the guest). An atom of Si (2.6 Å from the guest) lies off the sites, or shares one. An atom of Si (2.6 Å from the guest) lies off the sites, or shares one. An atom of Si (4.4 Å from the guest) lies off the sites, or shares one.", "guest's nearest atoms' distances, Å": {"Ti": [2.46, 2.48, 2.92, 3.04], "Si": [2.63, 2.64, 2.72, 2.89, 2.9, 3.09]}, "guest's Bader charge, e": -0.3, "guest's Bader volume, Å³": 14.9, "quanta of the guest's vibrations, meV": [26, 27, 35], "relaxation volume, Å³": 31.0, "strain energy of the fixed cell, eV": 0.34, "atoms around the guest (x y z from it, Å)": "Ti 2.16 1.07 0.47; Ti -1.50 -1.03 -1.68; Si 1.50 0.66 -2.06; Si -1.50 -1.29 1.75; Si -0.27 2.66 0.52; Si 2.18 -1.83 0.53; Si -1.50 1.84 -1.67; Ti -2.67 1.07 0.52; Ti 0.95 -1.06 2.69; Si 0.94 -2.45 -1.63; Ti -0.24 -3.18 0.54; Si 0.92 1.76 2.62; Si -1.56 0.63 2.86; Si -3.01 -1.71 0.23"}, "path": {"about": "These hops can be repeated without end, with any steps between forms that differ by under 0.35 Å, which are taken to have no barrier and aren't listed. Energies here are r²SCAN's with the quicker settings, which can be 0.1 eV or more off, over form A, which is the lowest. A form with no energy wasn't fully relaxed in DFT, and its shape may be a learned potential's.", "forms": {"A": {"energy, eV": 0.0, "form": "The guest is on a site of Si, 0.26 Å from its centre. Site with no atom of its own within 0.7 Å: Si (2.4 Å from the guest). An atom of Si (3.1 Å from the guest) lies off the sites, or shares one. An atom of Si (3.1 Å from the guest) lies off the sites, or shares one.", "guest's nearest atoms' distances, Å": {"Ti": [2.67, 2.67, 2.68, 2.68, 3.11], "Si": [2.85, 2.85, 3.01, 3.01, 3.11, 3.11, 3.17, 3.17, 3.36, 3.36]}}, "B": {"energy, eV": 0.48, "form": "The guest is on a site of Si, 0.09 Å from its centre. Site with no atom of its own within 0.7 Å: Si (4.2 Å from the guest). An atom of Si (3.9 Å from the guest) lies off the sites, or shares one. An atom of Si (4.8 Å from the guest) lies off the sites, or shares one.", "guest's nearest atoms' distances, Å": {"Ti": [2.58, 2.61, 2.71, 2.75, 2.92], "Si": [2.83, 2.85, 2.86, 2.94, 2.96, 3.16, 3.17, 3.25, 3.26]}}, "C": {"energy, eV": 0.29, "form": "The guest is on a site of Si, 0.29 Å from its centre. Sites with no atom of their own within 0.7 Å: Si (2.2 Å from the guest), Si (4.3 Å from the guest). An atom of Si (3.0 Å from the guest) lies off the sites, or shares one. An atom of Si (3.5 Å from the guest) lies off the sites, or shares one. An atom of Si (4.8 Å from the guest) lies off the sites, or shares one.", "guest's nearest atoms' distances, Å": {"Ti": [2.54, 2.67, 2.72, 2.87, 2.88], "Si": [2.84, 2.87, 2.99, 3.0, 3.05, 3.1, 3.21]}}, "D": {"energy, eV": 0.54, "form": "The guest is on a site of Si, 0.2 Å from its centre. An atom of Si (4.3 Å from the guest) lies off the sites, or shares one.", "guest's nearest atoms' distances, Å": {"Ti": [2.52, 2.68, 2.7, 2.71, 3.02], "Si": [2.77, 2.8, 2.92, 2.98, 3.01, 3.04, 3.06, 3.23, 3.23]}}, "E": {"energy, eV": null, "form": "The guest lies 0.98 Å from the nearest site, which is one of Si. Sites with no atom of their own within 0.7 Å: Si (1.0 Å from the guest), Si (1.6 Å from the guest), Si (3.5 Å from the guest). An atom of Si (2.5 Å from the guest) lies off the sites, or shares one. An atom of Si (2.6 Å from the guest) lies off the sites, or shares one. An atom of Si (3.9 Å from the guest) lies off the sites, or shares one.", "guest's nearest atoms' distances, Å": {"Ti": [2.36, 2.47], "Si": [2.54, 2.57, 2.76, 2.83, 2.86, 2.97]}}, "F": {"energy, eV": null, "form": "The guest lies 0.82 Å from the nearest site, which is one of Si. Sites with no atom of their own within 0.7 Å: Si (0.8 Å from the guest), Si (1.7 Å from the guest), Si (3.4 Å from the guest). An atom of Si (2.4 Å from the guest) lies off the sites, or shares one. An atom of Si (2.5 Å from the guest) lies off the sites, or shares one. An atom of Si (3.9 Å from the guest) lies off the sites, or shares one.", "guest's nearest atoms' distances, Å": {"Ti": [2.36, 2.46, 2.95], "Si": [2.38, 2.5, 2.74, 2.75, 2.94, 2.95]}}, "G": {"energy, eV": null, "form": "The guest lies 1.16 Å from the nearest site, which is one of Si. Sites with no atom of their own within 0.7 Å: Si (1.2 Å from the guest), Si (1.4 Å from the guest). An atom of Si (2.4 Å from the guest) lies off the sites, or shares one. An atom of Si (2.4 Å from the guest) lies off the sites, or shares one.", "guest's nearest atoms' distances, Å": {"Ti": [2.38, 2.41], "Si": [2.42, 2.43, 2.78, 2.79, 2.81, 2.88]}}}, "hops": [{"from": "A", "to": "B", "in which": "an atom of Si moves 1.52 Å, an atom of Si moves 1.38 Å and an atom of Si moves 1.08 Å", "top, eV": 0.68}, {"from": "B", "to": "C", "in which": "an atom of Si moves 1.62 Å, an atom of Si moves 1.5 Å and an atom of Si moves 1.28 Å", "top, eV": 0.91}, {"from": "C", "to": "D", "in which": "an atom of Si moves 2.18 Å", "top, eV": 0.89}, {"from": "D", "to": "E", "in which": "an atom of Si moves 1.4 Å and an atom of Si moves 1.33 Å", "top, eV": 1.07}, {"from": "F", "to": "G", "top, eV": null, "note": "No saddle was shown to join these forms. The path is a learned potential's or a straight one, which DFT checked only by single points."}, {"from": "G", "to": "F", "top, eV": null, "note": "No saddle was shown to join these forms. The path is a learned potential's or a straight one, which DFT checked only by single points."}, {"from": "E", "to": "D", "in which": "an atom of Si moves 1.4 Å and an atom of Si moves 1.33 Å", "top, eV": 1.07}, {"from": "D", "to": "C", "in which": "an atom of Si moves 2.18 Å", "top, eV": 0.89}, {"from": "C", "to": "B", "in which": "an atom of Si moves 1.62 Å, an atom of Si moves 1.5 Å and an atom of Si moves 1.28 Å", "top, eV": 0.91}, {"from": "B", "to": "A", "in which": "an atom of Si moves 1.52 Å, an atom of Si moves 1.38 Å and an atom of Si moves 1.08 Å", "top, eV": 0.68}]}, "notes_on_the_results": {"doubts": ["The fixed cell holds 0.28 eV of strain with the lowest interstitial, and in a larger one its energy would probably be lower by half of that or more.", "The fixed cell holds 0.34 eV of strain with the highest saddle, and in a larger one its energy would probably be lower by half of that or more.", "At a limiting saddle it's mostly the host's atoms that move, so its prefactor assumes a quantum of 20 meV for them.", "A hop on the path lies only a little under the highest by a single point, and its saddle wasn't converged, so that barrier might be higher."]}, "run_times": ["a perfect crystal, relaxed in r²SCAN in VASP, 4 runs (2 to 6 atoms): 74 to 2,178 s each on 32 vCPUs (AMD EPYC, Intel Xeon).", "a perfect crystal, relaxed in PBEsol in VASP, 3 runs (2 to 6 atoms): 35 to 829 s each on 32 vCPUs (AMD EPYC).", "a perfect crystal, relaxed in RPBE in VASP, 3 runs (2 to 6 atoms): 33 to 1,400 s each on 32 vCPUs (AMD EPYC, Intel Xeon).", "a perfect crystal, relaxed in r²SCAN+rVV10 in VASP, 3 runs (2 to 6 atoms): 77 to 1,338 s each on 32 vCPUs (AMD EPYC).", "a reference gas, relaxed in r²SCAN in VASP, with its vibrations (1 atoms): 55 s on 16 vCPUs (AMD EPYC).", "a reference gas, relaxed in PBEsol in VASP, with its vibrations (1 atoms): 25 s on 16 vCPUs (Intel Xeon).", "a reference gas, relaxed in RPBE in VASP, with its vibrations (1 atoms): 31 s on 16 vCPUs (AMD EPYC).", "a reference gas, relaxed in r²SCAN+rVV10 in VASP, with its vibrations (1 atoms): 80 s on 16 vCPUs (Intel Xeon).", "single points in r²SCAN and r²SCAN+rVV10 in VASP, with Bader charges by critic2, and r²SCAN's levels on the fine mesh, 7 runs (96 to 97 atoms): 1,942 to 7,885 s each on 32 vCPUs (AMD EPYC, Intel Xeon).", "a PBEsol single point in VASP, on the coarse mesh, 7 runs (96 to 97 atoms): 435 to 627 s each on 16 vCPUs (AMD EPYC, Intel Xeon).", "a RPBE single point in VASP, on the coarse mesh, 7 runs (96 to 97 atoms): 398 to 1,033 s each on 16 vCPUs (AMD EPYC, Intel Xeon).", "a search for forms and paths with the learned potential PET-OMat-S 1.0, which only proposes structures (97 atoms): 1,340 s on 8 vCPUs (AMD EPYC).", "a search for forms and paths with the learned potential PET-MAD-S 1.6, which only proposes structures (97 atoms): 2,665 s on 8 vCPUs (AMD EPYC).", "the choice of the next runs, with any further paths from the learned potential PET-OMat-S 1.0, 24 runs: 3 to 186 s each on 4 vCPUs (AMD EPYC, Intel Xeon).", "a r²SCAN single point in VASP, to screen a proposed structure, 146 runs (97 atoms): 312 to 757 s each on 16 vCPUs (AMD EPYC, Intel Xeon).", "a r²SCAN relaxation in VASP, with the guest's force constants, 8 runs (97 atoms): 1,284 to 3,769 s each on 32 vCPUs (AMD EPYC).", "a r²SCAN search for a saddle in VASP, with the guest's force constants and a descent to its ends, 11 runs (97 atoms): 1,079 to 7,507 s each on 32 vCPUs (AMD EPYC, Intel Xeon).", "a r²SCAN search for a saddle in VASP, from an elastic band, with the guest's force constants and a descent to its ends (97 atoms): 1,998 s on 32 vCPUs (AMD EPYC).", "PBEsol single points in VASP, with and without spin, 2 runs (97 atoms): 1,011 to 2,219 s each on 16 vCPUs (AMD EPYC)."]}